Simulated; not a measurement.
{"what": "One Ar atom of 25 eV hits bare MgO(100), along the normal, as an ion from a plasma would", "aimed_at": "a point 0.1 Å from the middle of the widest gap between the top atoms", "series": "Other records change one of the energy, the projectile, the angle, the aim and the surface.", "method": "Born–Oppenheimer dynamics on r²SCAN forces from plane-wave PAW DFT in VASP, at a cutoff of 400 eV, with the PAW files Mg_pv, O_GW_new and Ar_GW, the Γ point, Gaussian smearing of 0.08 eV and no dipole correction. Our script moved the atoms by velocity Verlet, with a varying time step. The slab was relaxed in r²SCAN, to forces of 0.03 eV/Å, and starts at rest, with no thermal or zero-point motion. The Ar arrives as a neutral atom with 25 eV far from the surface, and stands for an ion that has been neutralised on its way in. The atoms at the slab's back are on weak springs, with friction and a mass of at least 16 daltons, so that they take up the shock as a deep solid would. Atoms over 4.7 Å to the side of the first contact have a weaker friction, which takes up what would have spread sideways, unless the projectile has touched them or they're off their sites. Spin-polarised states are tried as atoms come loose. They're also tried every 70 steps while a bond is broken. If a trial's state is lower, and the atom or group that gains the moment is loose, that gets the difference back as motion, having been pulled back by too high a state. Otherwise the difference is lost. Whatever comes clear of the slab is taken out of the cell, and its energy is corrected for the rest of its way by calculating it and the slab apart. The run ends 60 fs after the last atom had 1 eV or was on its way out, or at a limit of time or steps. It goes on for up to 510 fs after the hardest collision while a halogen, or a projectile heavier than He, is driven in and most of the energy is potential, since it may then rebound. If a bond has changed, an atom other than H is over 2 Å from its place, or the slab has gained or lost an atom, it's then relaxed with its back held, which is a sudden quench.", "surface": "The slab was cut from the bulk crystal, with 3 planes, of which the lowest is held. Its back is bare and relaxed. For this impact it was thickened by 6.2 Å of its crystal. The cell is Mg₉₆O₉₆, over 141 Å², and 10.5 Å thick. Here only 32 atoms count as its back, and the rest are free.", "known_errors": "This is one trajectory, and no yield or mean. The first collision changes smoothly with the aim and the energy, but what leaves and what damage stays can change wholly with a shift of a few tenths of an Å, as a real surface's vibrations would bring. The surface is undamaged, where one under a plasma is soon disordered. The electrons stay in their ground state, so an ion's neutralisation energy and any heating of the electrons are left out. Along the part of its path that lies no more than 1 Å outside the slab, Lindhard and Scharff's formula puts the projectile's loss to them at 0.5 eV (2% of its energy), which is only a rough guide for so slow an atom, and ignores the slab's gap, which should lessen it. The usual cells' sizes and frictions were tested with the learned potential NEP89 and a ZBL repulsion, on 780 impacts of Ar at 25 to 75 eV on 13 surfaces, against cells of about 800 to 1,500 atoms, which for the amorphous ones were wider but no deeper. The projectile's fate was the same in 97%, and the energy that it kept differed by a mean 0.4% of the impact's. Where either cell lost an atom off its top, both lost as many in about 70%. The counts of broken bonds differed by 28% of their mean. This sort of impact hasn't been checked against measurements.", "doubts": ["Some of these results are doubtful; see the notes after them."], "depths": "Depths count down from the host's top, which is the highest atom of its own elements in the slab at rest, outside any loose molecule, and are negative above that. Bonds are judged by distance.", "first_atoms_near_the_line_of_flight_in_r²SCAN": [{"atom": "O", "depth_Å": 0.0, "off_the_line_by_Å": 1.4, "bonded_to": "5 Mg", "its_shortest_bond_Å": 2.08, "Bader_charge_e": -1.73}, {"atom": "Mg", "depth_Å": 0.04, "off_the_line_by_Å": 1.45, "bonded_to": "5 O", "its_shortest_bond_Å": 2.06, "Bader_charge_e": 1.73}, {"atom": "O", "depth_Å": 0.0, "off_the_line_by_Å": 1.57, "bonded_to": "5 Mg", "its_shortest_bond_Å": 2.08, "Bader_charge_e": -1.73}, {"atom": "Mg", "depth_Å": 0.04, "off_the_line_by_Å": 1.52, "bonded_to": "5 O", "its_shortest_bond_Å": 2.06, "Bader_charge_e": 1.73}], "outcome_in_r²SCAN": "The Ar is reflected, and keeps 10.43 eV (41.7% of its energy). Nothing else leaves within 236 fs. No bond is left broken or new.", "the_trajectory_in_r²SCAN": {"fs": 236, "steps": 105, "the_projectile's_greatest_depth_Å": 0.04, "its_closest_approaches_Å": {"Mg": 1.8, "O": 1.89}, "what_came_clear": [{"what": "Ar", "through": "the top", "clear_after_fs": 177, "kinetic_energy_far_away_eV": 10.43, "degrees_from_the_normal": 8, "turned_by_degrees": 172, "cost_of_the_rest_of_its_way_when_taken_out_eV": 0.02}], "greatest_kinetic_energy_of_one_of_the_slab's_atoms_eV": {"Mg": {"in_the_trajectory": 3.24, "from_a_head-on_collision_of_two_free_atoms": 23.52}, "O": {"in_the_trajectory": 2.92, "from_a_head-on_collision_of_two_free_atoms": 20.42}}, "where_the_energy_is_at_the_end_eV": {"the_motion_of_all_that_left": 10.43, "the_motion_of_all_that_stayed": 5.77, "potential_energy": 5.48, "taken_up_by_friction": 4.03, "lost_by_the_total's_error": -0.72}, "some_steps": {"columns": ["fs", "the projectile's depth, Å", "its kinetic energy, eV", "its nearest atom, Å", "the slab's kinetic energy, eV", "the potential energy, eV"], "rows": [[1.2, -3.77, 25.05, "O 4.02", 0.0, -0.05], [7.1, -3.12, 25.06, "O 3.42", 0.0, -0.04], [13.0, -2.47, 24.8, "O 2.84", 0.0, 0.23], [19.0, -1.82, 23.05, "O 2.32", 0.04, 1.95], [25.5, -1.18, 15.74, "Mg 1.92", 1.01, 8.34], [28.6, -0.93, 10.55, "Mg 1.82", 2.96, 11.63], [37.1, -0.51, 2.46, "Mg 1.92", 10.73, 11.87], [80.0, 0.03, 0.02, "O 2.42", 4.79, 20.34], [129.6, -1.18, 7.13, "Mg 2.21", 7.64, 9.59], [149.4, -2.48, 10.25, "Mg 2.91", 6.34, 7.2], [158.6, -3.12, 10.45, "O 3.27", 5.97, 7.07], [176.8, -4.41, 10.45, "O 4.18", 7.1, 5.36], [217.7, null, null, null, 4.79, 6.85]]}}, "the_hardest_collision": {"about": "The step with the greatest force on the projectile, before anything had left. Its potential energy counts from the slab at rest and the projectile far away, and is a single point in each method on r²SCAN's structures.", "fs": 28.6, "depth_Å": -0.93, "nearest_atom": "Mg", "distance_Å": 1.82, "r²SCAN_force_eV_per_Å": 22.7, "the_projectile's_kinetic_energy_eV": 10.55, "potential_energy_eV": {"r²SCAN": 11.63, "r²SCAN+rVV10": 11.45, "PBEsol": 10.99, "RPBE": 12.37}, "the_methods'_spread": "1.38 eV, which is 6% of the impact's energy"}, "starting_structure": {"about": "36 atoms at and beneath the first contact, relaxed in r²SCAN. All places are in Cartesian Å, with x and y from the aim, and z from the host's top. The line of flight crosses x = y = 0 at z = -0.04.", "cell": [[11.866, 0.0, 0.0], [0.0, 11.866, 0.0], [0.0, 0.0, 24.5]], "r²SCAN_gap_on_these_k-points_eV": 4.3, "atoms": ["O 1.40 -0.03 0.00", "O -1.57 -0.03 0.00", "O 1.40 2.94 0.00", "O 1.40 -2.99 0.00", "O -1.57 2.94 0.00", "O -1.57 -2.99 0.00", "O 4.37 -0.03 0.00", "O -4.53 -0.03 0.00", "Mg -0.09 1.45 -0.04", "Mg -0.09 -1.52 -0.04", "Mg 2.87 1.45 -0.04", "Mg 2.87 -1.52 -0.04", "Mg -3.06 1.45 -0.04", "Mg -3.06 -1.52 -0.04", "Mg -0.09 4.42 -0.04", "Mg -0.09 -4.48 -0.04", "Mg 1.39 -0.03 -2.10", "Mg -1.57 -0.03 -2.10", "Mg 1.39 2.93 -2.10", "Mg 1.39 -3.00 -2.10", "Mg -1.57 2.93 -2.10", "Mg -1.57 -3.00 -2.10", "Mg 4.36 -0.03 -2.10", "Mg -4.54 -0.03 -2.10", "O -0.09 1.45 -2.11", "O -0.09 -1.51 -2.11", "O 2.88 1.45 -2.11", "O 2.88 -1.51 -2.11", "O -3.05 1.45 -2.11", "O -3.05 -1.51 -2.11", "O -0.09 4.42 -2.11", "O -0.09 -4.48 -2.11", "O 1.40 -0.03 -4.19", "Mg -0.09 1.45 -4.20", "Mg -0.09 -1.51 -4.20", "O -1.57 -0.03 -4.19"]}, "notes_on_the_results": {"doubts": ["The total energy rose by up to 0.73 eV (3% of the impact's energy)."]}, "run_times": ["r²SCAN relaxation in VASP (192 atoms): 1,976 s on 32 vCPUs (AMD EPYC).", "single points of a free atom or molecule in VASP, in several spin states (r²SCAN) (1 atoms): 32 s on 16 vCPUs (AMD EPYC).", "a leg of a r²SCAN trajectory in VASP, 2 runs (193 atoms): 5,723 to 7,264 s each on 32 vCPUs (AMD EPYC, Intel Xeon).", "single points in VASP (r²SCAN, r²SCAN+rVV10, PBEsol, RPBE), 2 runs (192 to 193 atoms): 692 to 951 s each on 32 vCPUs (AMD EPYC).", "single points of a free atom or molecule in VASP, in several spin states (r²SCAN, r²SCAN+rVV10, PBEsol, RPBE) (1 atoms): 54 s on 16 vCPUs (AMD EPYC).", "r²SCAN single point in VASP, with Bader's charges by critic2 (192 atoms): 339 s on 32 vCPUs (AMD EPYC)."]}